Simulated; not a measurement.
{"material": "Ccce AuSn₄(001) on Cm AlGa₃N₄(010) [wurtzite (11-20)]", "family": "metals on semiconductors and insulators", "design": {"substrate": "AlGa3N4", "film": "AuSn4", "fit": 1}, "method": "One abrupt interface between two stoichiometric slabs in vacuum, at 0 K, with the film strained to the substrate. Indices are on the axes of each space group's standard setting. Each crystal was relaxed beforehand in r²SCAN+rVV10 in VASP. The learned potential PET-MAD ranked its faces and endings, and with D3 chose the arrangement, and but for magnetic metals and some other magnets set the film's thinning and inner displacements and each slab's far face, which DFT holds as they are. r²SCAN+rVV10 in our DFT code (PAW, 480 eV, dipole correction) relaxed up to 6 Å on each side of the interface, and the same atoms of each slab alone, for up to three pairs of endings. The values are those of the pair with the highest work of separation less the cost of its two cuts, which is the potential's less what the bare slabs gain in DFT. Band edges are those of the unstrained bulk crystals in HSE06, plus any spin–orbit shift from r²SCAN in VASP, lined up by the atoms' potentials in each slab's middle, and followed to the interface along any field there.", "check_against_measurements": {"summary": "The barriers were compared with published measurements on 249 pairs, whatever face was measured and with a pair's two barriers related by its measured gap, and were 0.45 eV off for electrons and 0.53 for holes (root mean square), with the largest misses on wide gaps. Their differences between two substrates under one metal beat predicting none, though for electrons only narrowly without the gaps of over 5 eV, but those between two metals on one substrate didn't: they were 0.44 eV off against 0.38, though 70% of those measured at 0.2 eV or more had the right sign. The works were compared with those of 62 pairs, mostly from liquid drops on ceramics or glass and then raised by 28% (the median by which the solid metals' calculated surface energies exceed their liquids' measured surface tensions), and were 0.76 J/m² too high on average, most of all on nitrides, SiC and diamond, and their differences were worse than predicting none (1.04 against 0.54 J/m²). The dipole is unchecked. Where two metals' barriers were calculated to differ by 0.65 eV or more, the measured difference was typically a third of that, so a ranking of metals is the calculation's, and may not hold in real contacts. The 25 electron barriers that were calculated at 0.6 eV or less, with 1.5 eV or more for holes, were 0.5 eV too low on average. About a fifth of the library was added after this comparison: most of its magnets, ordered alloys and semimetals, every crystal of over 24 atoms, and those with Pr, Nd or a noble gas. Eleven electron barriers with those metals, seven of them Cr's, were then 0.77 eV off, or 0.43 without Cr on BN, which was 2.2 eV too low. Three more were stopped unfinished.", "properties": {"electron barrier": {"bar": "missed, with an error in a change of substrate of 0.63 eV, against a bar of 0.40 and 1.31 for predicting no change", "least_change_taken_as_resolved": "0.65 eV"}, "hole barrier": {"bar": "missed, with an error in a change of substrate of 0.80 eV, against a bar of 0.40 and 1.71 for predicting no change", "least_change_taken_as_resolved": "0.8 eV"}}, "failed": {"a barrier's change between two metals on one substrate": "an error of 0.44 eV, against a bar of 0.40 and 0.38 for predicting no change", "work of separation": "an error in a change of 1.04 J/m², against a bar of 0.45 and 0.54 for predicting no change"}}, "known_limit": "Against measurements of liquid metals on crystals with a gap, this method's works of separation did worse than predicting no change. They are those of ideal, clean faces, and can be many times the measured ones, above all on diamond, SiC and nitrides. Our DFT code often warns that a k-mesh, which is shifted off Γ, lacks the crystal's symmetry. For 107 bulk crystals with that warning, the HSE06 gaps were within 0.1 eV of VASP's. Its effect on the slabs is untested.", "warnings": ["AlGa₃N₄ is a small ordered cell, which stands for a crystal whose mixed atoms are usually disordered. Its gap and band edges may differ from a random one's by a few tenths of an eV.", "Nothing tests how far the two crystals would react in time, or whether this interface could be grown. Other faces, endings or oxygen contents can give very different values."], "caution": "Some of these results are doubtful; see the notes after them.", "substrate": {"formula": "AlGa3N4", "space_group": "Cm", "lattice_lengths_A": [11.642, 3.161, 5.475], "face": "(010)", "cells_in_the_ending": 1, "outer_planes_before_relaxing": "AlGa₃N₄, AlGa₃N₄ at 1.6 Å", "on_the_relaxed_bare_face": "each element's outermost atom lies at a depth of 0.0 Å for N, 0.2 Å for Ga and 0.3 Å for Al", "hse06_gap_eV": 3.73, "r2scan_rvv10_gap_without_spin_orbit_coupling_eV": 2.87, "spin_orbit_coupling_included": true, "bare_ionisation_energy_eV": 6.68, "bare_electron_affinity_eV": 2.95}, "film": {"formula": "AuSn4", "space_group": "Ccce", "lattice_lengths_A": [6.533, 11.803, 6.516], "face": "(001)", "cells_in_the_ending": 1, "outer_planes_before_relaxing": "Sn₂, Au at 1.1 Å, Sn₂ at 2.2 Å", "on_the_relaxed_bare_face": "each element's outermost atom lies at a depth of 0.0 Å for Sn and 1.5 Å for Au", "note": "The lattice lengths are the unstrained crystal's, and the bare levels the strained film's.", "bare_work_function_eV": 4.35}, "fit": "3 cells of AuSn₄(001) on 2 of AlGa₃N₄(010), with [3-10] along [001], in 112.5 Å² and 252 atoms; the film is strained by +2.1% and −4.7% in the plane and +1.6% along its normal", "values": {"electron_barrier_eV": 1.45, "hole_barrier_eV": 2.29, "work_of_separation_J_per_m2": 1.34, "shortest_distance_across_A": 2.18, "interface_dipole_eV": -0.05}, "standard_errors": {}, "definitions": {"electron_barrier_eV": "The substrate's conduction edge less the Fermi level.", "hole_barrier_eV": "The Fermi level less the substrate's valence edge.", "work_of_separation_J_per_m2": "The energy to part the interface into two relaxed slabs, with the film still strained.", "shortest_distance_across_A": "The shortest distance between an atom of the substrate and one of the film.", "interface_dipole_eV": "How far joining raises the film's levels against the substrate's, from where a common vacuum level puts them."}, "search": ["the learned potential PET-MAD, with D3's dispersion, relaxed 32 placings, and has a work of separation of 1.30 J/m² for this one", "AlGa₃N₄ ends, before relaxing and in one cell of its face, in AlGa₃N₄, AlGa₃N₄ at 1.6 Å", "AuSn₄ ends, before relaxing and in one cell of its face, in Sn₂, Au at 1.1 Å, Sn₂ at 2.2 Å", "AlGa₃N₄'s indices are on its ordered cell's axes, and its (010) is the (11-20) face of its parent wurtzite"], "other_endings": [], "bonding": "shortest distance across 2.18 Å (Sn–N, the film's atom first); contacts within 1.17 times their covalent radii and 0.7 Å of both atoms' shortest: Sn–N 6.2 per nm² at 2.18–2.25 Å, Au–Ga 1.8 per nm² at 2.57–2.62 Å, Sn–Ga 2.7 per nm² at 2.74–2.79 Å", "structure": {"cell_A": [[-10.951, 0.0, 0.0], [-5.476, -10.274, 0.0], [0.0, 0.0, 44.8]], "symbols": "Ga Ga Ga Al N N N N Ga Ga Ga Al N N N N Ga Ga Ga Al N N N N Ga Ga Ga Al N N N N Ga Ga Ga Al N N N N Ga Ga Ga Al N N N N Ga Ga Ga Al N N N N Ga Ga Ga Al N N N N Ga Ga Ga Al N N N N Ga Ga Ga Al N N N N Ga Ga Ga Al N N N N Ga Ga Ga Al N N N N Ga Ga Ga Al N N N N Ga Ga Ga Al N N N N Ga Ga Ga Al N N N N Ga Ga Ga Al N N N N Ga Ga Ga Al N N N N Ga Ga Ga Al N N N N Ga Ga Ga Al N N N N Ga Ga Ga Al N N N N Ga Ga Ga Al N N N N Ga Ga Ga Al N N N N Ga Ga Ga Al N N N N Ga Ga Ga Al N N N N Sn Sn Au Sn Sn Sn Sn Au Sn Sn Sn Sn Au Sn Sn Sn Sn Au Sn Sn Sn Sn Au Sn Sn Sn Sn Au Sn Sn Sn Sn Au Sn Sn Sn Sn Au Sn Sn Sn Sn Au Sn Sn Sn Sn Au Sn Sn Sn Sn Au Sn Sn Sn Sn Au Sn Sn", "substrate_atoms": 192, "positions_from_the_learned_potential_A": [[-8.41, -5.25, 7.1], [-9.87, -7.83, 7.11], [-2.92, -0.1, 7.1], [-9.86, -2.66, 7.13], [-8.2, -7.06, 6.95], [-10.07, -9.63, 6.85], [-8.24, -1.91, 6.9], [-10.05, -4.42, 6.89], [-10.98, -10.27, 8.42], [-7.28, -2.55, 8.43], [-10.97, -5.12, 8.42], [-7.29, -7.69, 8.45], [-10.92, -1.95, 8.48], [-7.3, -4.49, 8.46], [-5.52, -7.07, 8.47], [-7.31, -9.58, 8.46], [-8.22, -5.14, 10.07], [-10.03, -7.69, 10.07], [-8.21, -10.26, 10.07], [-10.03, -2.56, 10.07], [-8.17, -7.1, 10.05], [-10.05, -9.64, 10.04], [-8.24, -1.94, 10.05], [-10.04, -4.46, 10.04], [-5.48, -0.0, 11.63], [-7.3, -2.56, 11.63], [-10.94, -5.12, 11.63], [-7.3, -7.69, 11.63], [-10.91, -1.96, 11.63], [-7.3, -4.5, 11.63], [-5.51, -7.07, 11.63], [-7.29, -9.58, 11.63], [-8.21, -5.14, 13.21], [-10.04, -7.69, 13.21], [-8.2, -10.25, 13.21], [-10.04, -2.55, 13.21], [-8.17, -7.1, 13.21], [-10.04, -9.64, 13.21], [-8.25, -1.93, 13.21], [-10.03, -4.45, 13.21], [-5.48, -0.0, 14.79], [-7.3, -2.56, 14.79], [-10.94, -5.12, 14.79], [-7.3, -7.69, 14.79], [-10.91, -1.96, 14.79], [-7.3, -4.5, 14.79], [-5.51, -7.07, 14.79], [-7.29, -9.58, 14.79], [-8.21, -5.14, 16.37], [-10.04, -7.69, 16.37], [-8.2, -10.25, 16.37], [-10.04, -2.55, 16.37], [-8.17, -7.1, 16.37], [-10.04, -9.64, 16.37], [-8.25, -1.93, 16.37], [-10.03, -4.45, 16.37], [-5.48, -0.0, 17.95], [-7.3, -2.56, 17.95], [-10.94, -5.12, 17.95], [-7.3, -7.69, 17.95], [-10.91, -1.96, 17.95], [-7.3, -4.5, 17.95], [-5.51, -7.07, 17.95], [-7.29, -9.58, 17.95], [-8.21, -5.13, 19.52], [-10.04, -7.7, 19.51], [-8.2, -10.26, 19.52], [-10.03, -2.54, 19.52], [-8.18, -7.09, 19.52], [-10.03, -9.64, 19.52], [-8.25, -1.93, 19.54], [-10.03, -4.44, 19.53], [-5.49, -0.01, 21.08], [-7.3, -2.54, 21.11], [-10.95, -5.13, 21.07], [-7.3, -7.68, 21.07], [-10.92, -1.95, 21.09], [-7.28, -4.48, 21.09], [-5.52, -7.07, 21.1], [-7.28, -9.58, 21.1], [-8.21, -5.1, 22.64], [-10.06, -7.7, 22.67], [-2.72, -0.0, 22.64], [-10.05, -2.54, 22.66], [-8.2, -7.06, 22.65], [-10.0, -9.63, 22.62], [-8.26, -1.93, 22.71], [-10.01, -4.42, 22.63], [-10.88, -10.27, 24.19], [-7.32, -2.52, 24.31], [-10.89, -5.24, 24.13], [-7.24, -7.71, 24.07], [-11.02, -1.92, 24.17], [-7.33, -4.47, 24.25], [-5.56, -7.03, 24.21], [-7.34, -9.54, 24.24], [-2.94, -5.25, 7.1], [-4.39, -7.83, 7.11], [-8.39, -0.1, 7.1], [-4.38, -2.66, 7.13], [-13.67, -7.06, 6.95], [-15.55, -9.63, 6.85], [-2.76, -1.91, 6.9], [-4.57, -4.42, 6.89], [-5.5, -10.27, 8.42], [-1.81, -2.55, 8.43], [-5.49, -5.12, 8.42], [-12.76, -7.69, 8.45], [-5.44, -1.95, 8.48], [-12.78, -4.49, 8.46], [-10.99, -7.07, 8.47], [-12.78, -9.58, 8.46], [-2.75, -5.14, 10.07], [-4.56, -7.69, 10.07], [-13.69, -10.26, 10.07], [-4.55, -2.56, 10.07], [-13.64, -7.1, 10.05], [-15.53, -9.64, 10.04], [-2.76, -1.94, 10.05], [-4.57, -4.46, 10.04], [-10.95, -0.0, 11.63], [-1.82, -2.56, 11.63], [-5.47, -5.12, 11.63], [-12.77, -7.69, 11.63], [-5.43, -1.96, 11.63], [-12.78, -4.5, 11.63], [-10.99, -7.07, 11.63], [-12.77, -9.58, 11.63], [-13.69, -5.14, 13.21], [-4.56, -7.69, 13.21], [-13.68, -10.25, 13.21], [-4.56, -2.55, 13.21], [-13.65, -7.1, 13.21], [-15.51, -9.64, 13.21], [-2.77, -1.93, 13.21], [-4.56, -4.45, 13.21], [-10.95, -0.0, 14.79], [-1.82, -2.56, 14.79], [-5.47, -5.12, 14.79], [-12.77, -7.69, 14.79], [-5.43, -1.96, 14.79], [-12.78, -4.5, 14.79], [-10.99, -7.07, 14.79], [-12.77, -9.58, 14.79], [-13.69, -5.14, 16.37], [-4.56, -7.69, 16.37], [-13.68, -10.25, 16.37], [-4.56, -2.55, 16.37], [-13.65, -7.1, 16.37], [-15.51, -9.64, 16.37], [-2.77, -1.93, 16.37], [-4.56, -4.45, 16.37], [-10.95, -0.0, 17.95], [-1.82, -2.56, 17.95], [-5.47, -5.12, 17.95], [-12.77, -7.69, 17.95], [-5.43, -1.96, 17.95], [-12.78, -4.5, 17.95], [-10.99, -7.07, 17.95], [-12.77, -9.58, 17.95], [-13.69, -5.14, 19.53], [-4.56, -7.69, 19.51], [-13.68, -10.25, 19.53], [-4.56, -2.56, 19.52], [-13.65, -7.1, 19.53], [-15.51, -9.63, 19.55], [-2.77, -1.93, 19.54], [-4.55, -4.45, 19.55], [-16.42, -10.27, 21.13], [-1.82, -2.57, 21.1], [-5.46, -5.12, 21.12], [-12.77, -7.7, 21.09], [-5.44, -1.97, 21.1], [-12.79, -4.51, 21.14], [-10.99, -7.07, 21.07], [-12.78, -9.6, 21.14], [-13.69, -5.16, 22.73], [-4.57, -7.7, 22.65], [-13.69, -10.26, 22.73], [-4.56, -2.57, 22.66], [-13.68, -7.11, 22.68], [-15.54, -9.64, 22.78], [-2.78, -1.94, 22.68], [-4.55, -4.46, 22.76], [-5.52, -10.25, 24.39], [-1.88, -2.58, 24.29], [-5.5, -5.07, 24.35], [-12.7, -7.76, 24.15], [-5.45, -1.95, 24.21], [-12.68, -4.52, 24.29], [-11.03, -7.09, 24.16], [-12.69, -9.62, 24.29], [-11.09, -7.6, 37.94], [-13.43, -10.25, 37.95], [-12.25, -5.5, 36.64], [-4.0, -5.63, 35.87], [-4.07, -1.93, 35.88], [-12.08, -7.45, 34.66], [-6.94, -0.12, 34.66], [-4.04, -3.78, 33.57], [-13.87, -6.24, 32.51], [-5.15, -1.33, 32.51], [-11.13, -7.95, 31.37], [-13.36, -9.89, 31.37], [-12.14, -5.48, 30.26], [-3.77, -5.56, 29.35], [-4.31, -1.9, 29.01], [-11.79, -7.43, 27.97], [-7.44, -0.22, 26.32], [-4.74, -4.83, 26.82], [-13.04, -5.21, 26.3], [-4.11, -2.32, 25.93], [-5.61, -4.18, 37.94], [-7.96, -6.83, 37.95], [-6.78, -2.07, 36.64], [-9.48, -2.21, 35.87], [-15.03, -8.78, 35.88], [-6.61, -4.03, 34.66], [-6.94, -6.97, 34.66], [-9.51, -0.36, 33.57], [-8.39, -2.82, 32.51], [-5.15, -8.18, 32.51], [-5.65, -4.53, 31.37], [-7.89, -6.46, 31.37], [-6.75, -2.12, 30.33], [-9.22, -1.58, 29.13], [-15.06, -8.58, 29.3], [-7.07, -3.76, 28.0], [-6.47, -6.86, 28.11], [-15.55, -9.98, 26.86], [-9.86, -2.35, 25.95], [-4.27, -7.49, 25.89], [-11.08, -0.75, 37.94], [-2.48, -3.4, 37.95], [-6.78, -8.92, 36.64], [-9.48, -9.06, 35.87], [-9.55, -5.36, 35.88], [-1.13, -0.6, 34.66], [-12.42, -3.54, 34.66], [-9.51, -7.21, 33.57], [-8.39, -9.67, 32.51], [-10.63, -4.75, 32.51], [-11.13, -1.1, 31.37], [-2.41, -3.04, 31.37], [-6.76, -8.92, 30.33], [-9.42, -9.23, 29.35], [-9.53, -5.32, 29.16], [-1.51, -0.36, 28.03], [-11.75, -3.29, 28.24], [-9.05, -7.37, 27.23], [-8.78, -9.67, 25.89], [-8.69, -5.05, 25.82]], "relaxed_positions_A": [[-8.41, -5.25, 7.1], [-9.87, -7.83, 7.11], [-2.92, -0.1, 7.1], [-9.86, -2.66, 7.13], [-8.2, -7.06, 6.95], [-10.07, -9.63, 6.85], [-8.24, -1.91, 6.9], [-10.05, -4.42, 6.89], [-10.98, -10.27, 8.42], [-7.28, -2.55, 8.43], [-10.97, -5.12, 8.42], [-7.29, -7.69, 8.45], [-10.92, -1.95, 8.48], [-7.3, -4.49, 8.46], [-5.52, -7.07, 8.47], [-7.31, -9.58, 8.46], [-8.22, -5.14, 10.07], [-10.03, -7.69, 10.07], [-8.21, -10.26, 10.07], [-10.03, -2.56, 10.07], [-8.17, -7.1, 10.05], [-10.05, -9.64, 10.04], [-8.24, -1.94, 10.05], [-10.04, -4.46, 10.04], [-5.48, -0.0, 11.63], [-7.3, -2.56, 11.63], [-10.94, -5.12, 11.63], [-7.3, -7.69, 11.63], [-10.91, -1.96, 11.63], [-7.3, -4.5, 11.63], [-5.51, -7.07, 11.63], [-7.29, -9.58, 11.63], [-8.21, -5.14, 13.21], [-10.04, -7.69, 13.21], [-8.2, -10.25, 13.21], [-10.04, -2.55, 13.21], [-8.17, -7.1, 13.21], [-10.04, -9.64, 13.21], [-8.25, -1.93, 13.21], [-10.03, -4.45, 13.21], [-5.48, -0.0, 14.79], [-7.3, -2.56, 14.79], [-10.94, -5.12, 14.79], [-7.3, -7.69, 14.79], [-10.91, -1.96, 14.79], [-7.3, -4.5, 14.79], [-5.51, -7.07, 14.79], [-7.29, -9.58, 14.79], [-8.21, -5.14, 16.37], [-10.04, -7.69, 16.37], [-8.2, -10.25, 16.37], [-10.04, -2.55, 16.37], [-8.17, -7.1, 16.37], [-10.04, -9.64, 16.37], [-8.25, -1.93, 16.37], [-10.03, -4.45, 16.37], [-5.48, -0.0, 17.95], [-7.3, -2.56, 17.95], [-10.94, -5.12, 17.95], [-7.3, -7.69, 17.95], [-10.91, -1.96, 17.95], [-7.3, -4.5, 17.95], [-5.51, -7.07, 17.95], [-7.29, -9.58, 17.95], [-8.21, -5.13, 19.53], [-10.04, -7.7, 19.52], [-8.2, -10.26, 19.53], [-10.03, -2.55, 19.53], [-8.18, -7.09, 19.52], [-10.03, -9.64, 19.52], [-8.24, -1.93, 19.53], [-10.03, -4.45, 19.52], [-5.49, -0.01, 21.09], [-7.31, -2.54, 21.12], [-10.95, -5.13, 21.09], [-7.31, -7.68, 21.09], [-10.92, -1.95, 21.09], [-7.28, -4.49, 21.1], [-5.52, -7.06, 21.09], [-7.28, -9.58, 21.1], [-8.21, -5.09, 22.66], [-10.06, -7.69, 22.68], [-2.72, 0.0, 22.66], [-10.06, -2.54, 22.67], [-8.2, -7.05, 22.67], [-10.0, -9.63, 22.61], [-8.27, -1.92, 22.71], [-10.02, -4.43, 22.63], [-10.85, -10.24, 24.22], [-7.3, -2.49, 24.34], [-10.87, -5.23, 24.18], [-7.28, -7.69, 24.15], [-11.04, -1.91, 24.17], [-7.34, -4.44, 24.27], [-5.57, -7.02, 24.2], [-7.35, -9.53, 24.26], [-2.94, -5.25, 7.1], [-4.39, -7.83, 7.11], [-8.39, -0.1, 7.1], [-4.38, -2.66, 7.13], [-13.67, -7.06, 6.95], [-15.55, -9.63, 6.85], [-2.76, -1.91, 6.9], [-4.57, -4.42, 6.89], [-5.5, -10.27, 8.42], [-1.81, -2.55, 8.43], [-5.49, -5.12, 8.42], [-12.76, -7.69, 8.45], [-5.44, -1.95, 8.48], [-12.78, -4.49, 8.46], [-10.99, -7.07, 8.47], [-12.78, -9.58, 8.46], [-2.75, -5.14, 10.07], [-4.56, -7.69, 10.07], [-13.69, -10.26, 10.07], [-4.55, -2.56, 10.07], [-13.64, -7.1, 10.05], [-15.53, -9.64, 10.04], [-2.76, -1.94, 10.05], [-4.57, -4.46, 10.04], [-10.95, -0.0, 11.63], [-1.82, -2.56, 11.63], [-5.47, -5.12, 11.63], [-12.77, -7.69, 11.63], [-5.43, -1.96, 11.63], [-12.78, -4.5, 11.63], [-10.99, -7.07, 11.63], [-12.77, -9.58, 11.63], [-13.69, -5.14, 13.21], [-4.56, -7.69, 13.21], [-13.68, -10.25, 13.21], [-4.56, -2.55, 13.21], [-13.65, -7.1, 13.21], [-15.51, -9.64, 13.21], [-2.77, -1.93, 13.21], [-4.56, -4.45, 13.21], [-10.95, -0.0, 14.79], [-1.82, -2.56, 14.79], [-5.47, -5.12, 14.79], [-12.77, -7.69, 14.79], [-5.43, -1.96, 14.79], [-12.78, -4.5, 14.79], [-10.99, -7.07, 14.79], [-12.77, -9.58, 14.79], [-13.69, -5.14, 16.37], [-4.56, -7.69, 16.37], [-13.68, -10.25, 16.37], [-4.56, -2.55, 16.37], [-13.65, -7.1, 16.37], [-15.51, -9.64, 16.37], [-2.77, -1.93, 16.37], [-4.56, -4.45, 16.37], [-10.95, -0.0, 17.95], [-1.82, -2.56, 17.95], [-5.47, -5.12, 17.95], [-12.77, -7.69, 17.95], [-5.43, -1.96, 17.95], [-12.78, -4.5, 17.95], [-10.99, -7.07, 17.95], [-12.77, -9.58, 17.95], [-13.69, -5.14, 19.54], [-4.56, -7.69, 19.53], [-13.68, -10.25, 19.54], [-4.56, -2.55, 19.53], [-13.66, -7.1, 19.52], [-15.52, -9.64, 19.55], [-2.77, -1.94, 19.53], [-4.55, -4.45, 19.54], [-16.42, -10.27, 21.14], [-1.82, -2.57, 21.11], [-5.45, -5.11, 21.13], [-12.78, -7.69, 21.1], [-5.44, -1.97, 21.1], [-12.79, -4.51, 21.14], [-10.99, -7.07, 21.07], [-12.79, -9.6, 21.14], [-13.68, -5.16, 22.76], [-4.59, -7.69, 22.66], [-13.69, -10.26, 22.75], [-4.56, -2.56, 22.67], [-13.7, -7.11, 22.66], [-15.53, -9.63, 22.78], [-2.78, -1.94, 22.67], [-4.55, -4.46, 22.75], [-5.54, -10.24, 24.39], [-1.9, -2.59, 24.31], [-5.52, -5.06, 24.35], [-12.73, -7.76, 24.17], [-5.43, -1.93, 24.21], [-12.67, -4.53, 24.32], [-11.07, -7.09, 24.14], [-12.69, -9.62, 24.3], [-11.05, -7.58, 37.98], [-13.39, -10.23, 37.99], [-12.21, -5.47, 36.68], [-3.96, -5.61, 35.91], [-4.03, -1.91, 35.92], [-12.04, -7.43, 34.7], [-6.9, -0.09, 34.7], [-4.0, -3.76, 33.61], [-13.83, -6.22, 32.55], [-5.11, -1.31, 32.55], [-11.09, -7.93, 31.41], [-13.32, -9.87, 31.41], [-12.1, -5.44, 30.3], [-3.76, -5.53, 29.36], [-4.24, -1.88, 29.12], [-11.74, -7.45, 28.1], [-7.47, -0.29, 26.33], [-4.72, -4.86, 26.78], [-12.99, -5.22, 26.37], [-4.13, -2.34, 25.99], [-5.57, -4.16, 37.98], [-7.92, -6.8, 37.99], [-6.74, -2.05, 36.68], [-9.44, -2.19, 35.91], [-14.99, -8.76, 35.92], [-6.57, -4.0, 34.7], [-6.9, -6.94, 34.7], [-9.47, -0.34, 33.61], [-8.35, -2.79, 32.55], [-5.11, -8.16, 32.55], [-5.61, -4.5, 31.41], [-7.85, -6.44, 31.41], [-6.72, -2.12, 30.36], [-9.2, -1.59, 29.15], [-14.99, -8.58, 29.31], [-7.04, -3.7, 27.98], [-6.38, -6.94, 28.08], [-15.59, -9.92, 26.83], [-9.92, -2.3, 26.0], [-4.2, -7.46, 25.86], [-11.04, -0.73, 37.98], [-2.44, -3.38, 37.99], [-6.74, -8.9, 36.68], [-9.44, -9.03, 35.91], [-9.51, -5.33, 35.92], [-1.09, -0.58, 34.7], [-12.38, -3.52, 34.7], [-9.47, -7.19, 33.61], [-8.35, -9.64, 32.55], [-10.59, -4.73, 32.55], [-11.09, -1.08, 31.41], [-2.37, -3.02, 31.41], [-6.71, -8.88, 30.36], [-9.38, -9.2, 29.39], [-9.44, -5.33, 29.18], [-1.49, -0.36, 28.1], [-11.7, -3.32, 28.28], [-8.99, -7.35, 27.18], [-8.78, -9.7, 25.94], [-8.73, -4.99, 25.87]], "largest_force_eV_per_A": 0.053}, "notes_on_the_results": {"warnings": ["The joined cell has rearranged, moving an atom of Sn in AuSn₄ by 1.9 Å, and another search could end elsewhere."]}, "run_times": ["structure search with the learned potential PET-MAD and D3 (252 atoms): 886 s on 16 vCPUs (AMD EPYC).", "r²SCAN+rVV10 potentials and edges of a bulk crystal in our DFT code (8 atoms): 8 s on 16 vCPUs (Intel Xeon).", "HSE06 band edges of a bulk crystal in our DFT code (8 atoms): 14 s on 16 vCPUs (Intel Xeon).", "r²SCAN+rVV10 relaxation of a slab in our DFT code, 3 runs (60 to 252 atoms): 79 to 929 s each on 16 vCPUs (AMD EPYC).", "r²SCAN+rVV10 single point of a slab in our DFT code (252 atoms): 598 s on 60 vCPUs (Intel Xeon).", "r²SCAN+rVV10 single point of a slab in our DFT code, 2 runs (60 to 192 atoms): 97 to 343 s each on 16 vCPUs (AMD EPYC)."]}